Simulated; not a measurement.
{"formula": "Ti5ZnBi2", "space_group": "I4/mcm", "property": "altermagnetism and spin splitting", "method": {"name": "r²SCAN", "program": "dft", "known_error": "Its classing of a given order agreed with a second analysis for all 137 antiferromagnets in our tests, so it is as sure as the calculated order and structure."}, "notes": ["The values leave out spin–orbit coupling."], "caution": "The crystal's structure or ground state is in some doubt; see the notes after the results.", "values": {"is_altermagnet": false, "largest_spin_moment_within_a_sphere_μB": 0.55}, "structure": {"cell": {"a": 10.652, "c": 5.24}, "sites": [["Ti", "4b", 0, 0.5, 0.25], ["Ti", "16k", 0.0734, 0.2127, 0], ["Zn", "4a", 0, 0, 0.25], ["Bi", "8h", 0.1643, 0.6643, 0]], "relaxed_in": "r²SCAN", "starting_structure": "a guess, made by putting other elements into another crystal's structure, and relaxing or resizing it with learned potentials"}, "ground_state": {"method": "r²SCAN", "program": "dft", "energy_above_hull_meV_per_atom": 12, "magnetic_order": "antiferromagnetic"}, "notes_on_the_results": {"notes": ["In the calculated order, spins are opposed in all of the Ti2–Ti2 pairs at 3.05 Å and in all at 3.22 Å. An element's sites are numbered as they come in the structure. The real crystal's pattern can be another.", "It isn't an altermagnet, since a translation takes one spin's atoms to the other's, which makes the two spins' bands the same at every k-point. None of the orders that were searched is one.", "The remaining notes are on the crystal's structure and ground state.", "Only some starts reach its moments, and DFT often gives such a metal moments that the real one lacks, so this one's may not be real."]}}